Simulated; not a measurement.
{"material": "amorphous Si₅₅Y₄₅ oxynitride with 12% N", "family": "silicate, aluminate and oxynitride glasses", "design": {"Al": 0, "Mg": 0, "Sr": 0, "La": 0, "Y": 45, "Sc": 0, "Ta": 0, "Ti": 0, "nitrogen": 12}, "nominal_atomic_percent": {"Si": 20.56, "Y": 16.82, "O": 55.1, "N": 7.51}, "method": "One small cell of this glass, which a learned potential quenched from the melt. r²SCAN in the DFT code relaxed the atoms without spin, in a cell whose volume the potential had set, and HSE06 was run on the result. A gap lies between a cell's highest filled and lowest empty levels at Γ, so tail and defect states count. The formation energy is from the elements' crystals and O₂ and N₂ molecules, with no correction. The quench is many orders of magnitude faster than any real melt's, and the glass has no hydrogen or pores, so a deposited film may be denser or lighter. This composition may crystallise, unmix or lose nitrogen when it is really melted.", "check_against_measurements": "None of these values has been checked against measurements.", "atoms_in_the_cell": {"N": 6, "O": 46, "Si": 17, "Y": 14}, "shows_crystalline_order": false, "formation_energy_ev_per_atom": -3.07, "r2scan_gap_ev": 3.868, "hse06_gap_ev": 4.819, "relaxation": {"converged": true, "steps": 6, "energy_change_ev": -0.126, "largest_force_left_ev_per_angstrom": 0.049}, "structure_from_the_learned_potential": {"cubic_cell_side_angstrom": 10.351, "positions_angstrom": {"N": [[10.258, 6.441, 1.511], [4.71, 4.262, 9.401], [4.062, 0.061, 6.15], [9.006, 6.124, 7.217], [0.73, 9.751, 5.046], [3.285, 1.286, 0.599]], "O": [[8.58, 3.446, 2.841], [5.902, 8.591, 6.639], [6.036, 5.861, 7.625], [0.242, 1.835, 3.98], [7.98, 1.438, 0.917], [0.141, 8.727, 2.926], [4.0, 3.813, 4.095], [7.668, 10.229, 9.217], [2.439, 6.551, 2.771], [0.628, 2.442, 9.991], [7.76, 4.785, 5.092], [9.536, 1.021, 6.78], [9.009, 8.829, 0.688], [9.997, 3.861, 5.965], [6.933, 1.335, 5.657], [0.092, 7.227, 9.237], [2.511, 2.143, 6.12], [8.076, 7.534, 2.71], [1.263, 7.073, 6.992], [1.741, 5.427, 0.283], [7.953, 2.603, 8.825], [4.282, 9.534, 9.33], [6.703, 5.011, 0.778], [1.589, 4.438, 8.002], [5.604, 6.129, 3.285], [9.614, 4.767, 9.731], [3.616, 6.053, 7.629], [10.067, 6.162, 4.632], [1.226, 4.111, 2.45], [4.804, 3.869, 6.595], [4.178, 4.003, 1.488], [6.36, 9.202, 1.063], [5.607, 2.106, 3.042], [2.374, 5.37, 5.507], [5.725, 1.419, 9.792], [5.632, 9.391, 4.055], [3.008, 1.886, 3.046], [4.635, 6.613, 0.436], [3.514, 1.557, 8.401], [3.241, 9.525, 2.416], [1.545, 0.049, 7.564], [7.203, 7.652, 9.387], [0.998, 0.54, 2.127], [3.83, 7.81, 5.039], [9.68, 8.866, 7.235], [8.827, 0.332, 3.468]], "Si": [[1.413, 5.638, 1.957], [10.092, 7.303, 7.643], [2.103, 5.636, 7.078], [4.254, 2.949, 2.732], [5.093, 5.036, 0.498], [9.453, 7.909, 1.997], [4.232, 0.739, 9.689], [0.199, 5.967, 10.234], [9.182, 5.346, 5.721], [2.878, 0.843, 7.025], [2.663, 0.596, 1.985], [7.55, 8.93, 10.331], [4.813, 9.082, 5.46], [4.808, 4.816, 7.879], [0.271, 10.144, 6.577], [7.332, 1.471, 9.799], [0.13, 0.081, 3.596]], "Y": [[9.984, 2.38, 1.622], [1.656, 3.406, 4.576], [7.654, 5.431, 2.876], [6.857, 0.301, 2.668], [1.457, 7.604, 4.534], [2.638, 3.281, 9.955], [8.614, 2.484, 4.794], [4.649, 7.885, 2.354], [7.629, 5.4, 9.035], [5.039, 7.712, 8.678], [4.879, 2.049, 5.378], [7.579, 10.063, 6.922], [4.696, 5.682, 5.109], [10.066, 3.002, 8.162]]}}, "structure_relaxed_by_dft": {"cubic_cell_side_angstrom": 10.351, "positions_angstrom": {"N": [[10.23, 6.457, 1.513], [4.746, 4.261, 9.407], [4.029, 0.056, 6.124], [9.027, 6.072, 7.244], [0.771, 9.765, 5.042], [3.303, 1.275, 0.603]], "O": [[8.579, 3.445, 2.85], [5.883, 8.585, 6.617], [6.043, 5.851, 7.597], [0.247, 1.833, 3.987], [7.973, 1.437, 0.9], [0.139, 8.742, 2.913], [4.015, 3.805, 4.113], [7.625, 10.237, 9.193], [2.431, 6.565, 2.755], [0.644, 2.478, 9.978], [7.756, 4.79, 5.094], [9.54, 0.998, 6.779], [8.987, 8.827, 0.67], [10.01, 3.869, 5.927], [6.93, 1.29, 5.698], [0.105, 7.229, 9.235], [2.481, 2.142, 6.153], [8.058, 7.577, 2.723], [1.271, 7.064, 6.978], [1.718, 5.423, 0.286], [7.945, 2.634, 8.815], [4.348, 9.55, 9.313], [6.718, 5.017, 0.794], [1.584, 4.454, 8.018], [5.607, 6.132, 3.299], [9.576, 4.775, 9.766], [3.628, 6.039, 7.626], [10.023, 6.217, 4.64], [1.201, 4.121, 2.447], [4.819, 3.849, 6.608], [4.208, 4.003, 1.508], [6.351, 9.21, 1.054], [5.625, 2.114, 3.081], [2.368, 5.362, 5.504], [5.718, 1.464, 9.785], [5.629, 9.416, 4.059], [3.023, 1.889, 3.047], [4.64, 6.606, 0.445], [3.514, 1.543, 8.398], [3.245, 9.535, 2.449], [1.546, 0.028, 7.58], [7.163, 7.659, 9.38], [1.005, 0.545, 2.13], [3.827, 7.802, 5.012], [9.7, 8.832, 7.206], [8.835, 0.343, 3.456]], "Si": [[1.394, 5.647, 1.951], [10.106, 7.273, 7.642], [2.117, 5.632, 7.074], [4.277, 2.948, 2.754], [5.113, 5.035, 0.51], [9.43, 7.933, 1.998], [4.243, 0.747, 9.685], [0.182, 5.973, 10.244], [9.179, 5.341, 5.716], [2.863, 0.833, 7.03], [2.664, 0.591, 1.986], [7.529, 8.938, 10.317], [4.793, 9.081, 5.439], [4.831, 4.804, 7.879], [0.286, 10.141, 6.574], [7.326, 1.49, 9.784], [0.141, 0.081, 3.594]], "Y": [[9.967, 2.385, 1.639], [1.671, 3.373, 4.569], [7.678, 5.454, 2.894], [6.864, 0.283, 2.655], [1.444, 7.603, 4.523], [2.644, 3.282, 9.962], [8.622, 2.484, 4.78], [4.632, 7.876, 2.355], [7.599, 5.367, 9.053], [5.01, 7.711, 8.656], [4.902, 2.017, 5.397], [7.586, 10.017, 6.9], [4.699, 5.684, 5.112], [10.082, 3.021, 8.165]]}}, "run_times": ["a learned potential's quench at 7 K/ps in LAMMPS, 4 melts to a run, 4 runs (396 to 401 atoms): 3,582 to 3,708 s each on 4 vCPUs (AMD EPYC).", "a learned potential's quench of 6 small cells in LAMMPS (80 atoms): 224 s on 4 vCPUs (AMD EPYC).", "r²SCAN relaxation, 6 runs (80 to 83 atoms): 24 to 101 s each on 16 vCPUs (AMD EPYC, Intel Xeon).", "r²SCAN single point, 6 runs (80 to 83 atoms): 5 to 14 s each on 16 vCPUs (AMD EPYC, Intel Xeon).", "HSE06 single point, 6 runs (80 to 83 atoms): 19 to 41 s each on 16 vCPUs (AMD EPYC, Intel Xeon)."]}